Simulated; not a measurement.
{"formula": "GeSbTe3", "space_group": "R-3", "property": "Seebeck coefficient against doping and temperature", "of": {"carriers": "electrons"}, "method": {"name": "Boltzmann equation at a constant relaxation time, on r²SCAN's bands with spin–orbit coupling and without rVV10", "program": "The DFT code and BoltzTraP2 26.3.1", "known_error": "In our tests on 18 doped crystals with gaps under 1 eV in r²SCAN, it missed 76 measured coefficients by 24 μV/K in the median, and nine in ten by under 100."}, "notes": ["BoltzTraP2 interpolated the bands from 259 k-points that symmetry leaves distinct, and misses further points near the edges by about 1 meV.", "The undoped values hang on the gap, and the coefficient above all on the assumption that electrons and holes have the same relaxation time. At 300 K they hold only for a perfect crystal, since a real one's defects can outnumber so few carriers.", "Each mass is that of one parabolic band with as many electrons and the same conductivity or Seebeck coefficient. Those are of the electrons alone, and count the undoped crystal's own among them.", "The values without an axis are for grains of all orientations side by side.", "While one sign of carrier conducts, the coefficient depends on how the relaxation time changes with energy, and not on its length. The second set of values has scattering in proportion to the density of states, which in doped crystals missed measurements by more, nearly always falling short, and sometimes had the wrong sign.", "Doping only moves the Fermi level in the static crystal's bands, which is crude at 10²¹ per cm³. Phonon drag and polarons are left out, and whether the crystal can be so doped or so heated isn't calculated.", "The remaining notes are on the crystal's structure and ground state.", "The ground state's two gaps alone don't show whether spin–orbit coupling has inverted the bands.", "Without spin–orbit coupling, a narrow gap in r²SCAN+rVV10 of a compound of Sb, Te, Hg or Tl can be too wide as well as too narrow.", "With spin–orbit coupling a gap in r²SCAN+rVV10 is usually too narrow, unless the bands are inverted, so it needn't be nearer the real one than the gap without."], "caution": "Some of these results are doubtful; see the notes after them.", "structure": {"cell": {"a": 7.268, "c": 21.449}, "sites": [["Ge", "6c", 0, 0, 0.056], ["Sb", "6c", 0, 0, 0.3337], ["Te", "18f", 0.0023, 0.342, 0.9079]], "relaxed_in": "r²SCAN+rVV10", "starting_structure": "a guess, made by putting other elements into another crystal's structure, and relaxing or resizing it with learned potentials"}, "values": {"net_doping_per_cm3": [1e+18, 1e+19, 1e+20, 1e+21], "seebeck_coefficient_microvolt_per_K": {"300 K": [-206, -81, -95, -46], "600 K": [-154, -190, -164, -76], "900 K": [-75, -171, -214, -96]}, "seebeck_coefficient_with_scattering_by_density_of_states_microvolt_per_K": {"300 K": [-137, -21, 53, -17], "600 K": [-168, -71, 29, 8], "900 K": [-131, -110, -11, 30]}, "seebeck_coefficient_by_axis_microvolt_per_K": {"a": {"300 K": [-209, -83, -88, -47], "600 K": [-184, -191, -157, -76], "900 K": [-110, -191, -209, -96]}, "c": {"300 K": [-188, -66, -145, -39], "600 K": [4, -189, -203, -73], "900 K": [70, -72, -238, -100]}}, "conductivity_over_relaxation_time_1e18_per_ohm_m_s": {"300 K": [0.26, 2.0, 11, 65], "600 K": [0.47, 1.6, 9.5, 57], "900 K": [1.6, 1.9, 8.0, 49]}, "conductivity_over_relaxation_time_by_axis_1e18_per_ohm_m_s": {"a": {"300 K": [0.34, 2.6, 14, 81], "600 K": [0.6, 2.1, 12, 71], "900 K": [1.9, 2.4, 10, 61]}, "c": {"300 K": [0.11, 0.66, 4.2, 33], "600 K": [0.23, 0.57, 4.0, 29], "900 K": [0.91, 0.94, 3.5, 25]}}, "undoped_seebeck_coefficient_microvolt_per_K": {"300 K": -216, "600 K": -94, "900 K": -61}, "undoped_seebeck_coefficient_with_scattering_by_density_of_states_microvolt_per_K": {"300 K": -363, "600 K": -186, "900 K": -133}, "undoped_seebeck_coefficient_by_axis_microvolt_per_K": {"a": {"300 K": -285, "600 K": -137, "900 K": -97}, "c": {"300 K": 56, "600 K": 100, "900 K": 86}}, "undoped_conductivity_over_relaxation_time_1e18_per_ohm_m_s": {"300 K": 0.017, "600 K": 0.41, "900 K": 1.5}, "undoped_conductivity_over_relaxation_time_by_axis_1e18_per_ohm_m_s": {"a": {"300 K": 0.021, "600 K": 0.5, "900 K": 1.9}, "c": {"300 K": 0.011, "600 K": 0.22, "900 K": 0.92}}, "undoped_carriers_of_each_sign_per_cm3": {"300 K": 5e+16, "600 K": 1.6e+18, "900 K": 9.3e+18}, "fermi_level_above_the_conduction_band_bottom_eV": {"300 K": [0.02, 0.13, 0.32, 0.48], "600 K": [-0.01, 0.09, 0.26, 0.47], "900 K": [-0.01, 0.03, 0.2, 0.44]}, "conductivity_mass_in_electron_masses": {"300 K": [0.11, 0.14, 0.26, 0.43], "600 K": [0.15, 0.18, 0.3, 0.49], "900 K": [0.26, 0.27, 0.36, 0.58]}, "seebeck_mass_in_electron_masses": {"300 K": [0.1, 0.13, 0.73, 1.5], "600 K": [0.17, 0.22, 0.75, 1.3], "900 K": [0.43, 0.46, 0.81, 1.1]}, "highest_power_factor_over_relaxation_time_1e10_W_per_m_K2_s": {"300 K": 21, "600 K": 46, "900 K": 58}, "doping_at_that_power_factor_per_cm3": {"300 K": 5e+20, "600 K": 4e+20, "900 K": 5e+20}, "seebeck_coefficient_at_that_power_factor_microvolt_per_K": {"300 K": -75, "600 K": -120, "900 K": -145}, "with_a_coefficient_of_at_least_100_microvolt_per_K": {"highest_power_factor_over_relaxation_time_1e10_W_per_m_K2_s": {"300 K": 1.3}, "doping_at_that_power_factor_per_cm3": {"300 K": 5e+18}, "seebeck_coefficient_at_that_power_factor_microvolt_per_K": {"300 K": -112}}, "gap_of_these_bands_eV": 0.21}, "ground_state": {"method": "r²SCAN+rVV10", "program": "dft", "energy_above_hull_meV_per_atom": 0, "magnetic_order": "none"}, "notes_on_the_results": {"notes": ["The undoped crystal's own electrons and holes change the coefficient by 10 μV/K or more up to 10¹⁸ per cm³ at 600 K and up to 10¹⁹ at 900 K, and the second set's often at heavier doping and lower temperature too. Those values hang on the gap, and on giving electrons and holes the same relaxation time. r²SCAN usually makes a gap too narrow. HSE06 gives these bands a gap of 0.34 eV.", "The bands have a gap of 0.21 eV, against a gap of 0.37 eV without spin–orbit coupling.", "Within 0.3 eV of their bottom, the conduction bands have minima at the zone-boundary point k = (0, 0, 1.5) (one valley). Here k is in the reciprocal axes of the conventional cell. Valleys with a barrier of under 15 meV between them count as one.", "The highest power factor is sought among the dopings of 10¹⁷ to 10²¹ per cm³ that give the coefficient the carriers' own sign, and leave the Fermi level within 0.5 eV of the gap. At 300 K its coefficient is under 100 μV/K in size, so the carriers' own conduction of heat would leave a poor thermoelectric.", "The remaining notes are on the crystal's structure and ground state.", "An estimate puts this formula's other structure higher. It rests on a stored DFT result in the DFT code's r²SCAN+D4, shifted by a fit to the scale of the DFT code's r²SCAN+rVV10. Only the shift depends on a structure that a learned potential relaxed."]}, "run_times": {"this_property": ["r²SCAN single point, 2 runs (10 atoms): 8 s (32 k-points) and 15 s (5×5×5 k-mesh) on 4 vCPUs (AMD EPYC).", "r²SCAN single point with band energies (10 atoms, 81 k-points, bands at 90 k-points): 10 s on 16 vCPUs (AMD EPYC).", "r²SCAN single point with band energies, 5 runs (10 atoms, 81 k-points): from 11 s (bands at 14 k-points) to 21 s (bands at 30 k-points) on 4 vCPUs (AMD EPYC), summing to 84 s.", "r²SCAN+SOC single point with band energies, 4 runs (10 atoms, 4×4×4 k-mesh): from 12 s (bands at 8 k-points) to 56 s (bands at 136 k-points) on 16 vCPUs (AMD EPYC), summing to 2.3 min.", "BoltzTraP2, band interpolation and Boltzmann transport (10 atoms, 6 bands, 259 irreducible k-points): 11 s on 4 vCPUs (AMD EPYC).", "BoltzTraP2, band interpolation and search for valleys (10 atoms, 6 bands, 259 irreducible k-points): 8 s on 4 vCPUs (AMD EPYC).", "Together these used 48 vCPU-minutes."]}}